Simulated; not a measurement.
{"formula": "BaBi2F12", "space_group": "P-1", "property": "infrared spectrum", "method": {"name": "r²SCAN+rVV10, from the harmonic vibrations at Γ and the Born charges, with the response to a field in r²SCAN", "program": "dft", "known_error": "In our tests of r²SCAN on 200 measured infrared and Raman lines of 41 crystals, half of the frequencies were within 1.6% and nine in ten within 7%, soft ones worst, but no intensity was compared with a measurement."}, "notes": ["By symmetry, the optical modes are 21Ag, seen in Raman spectra alone; and 21Au, seen in infrared spectra alone.", "Only a few kinds of bond are examined in naming a mode's motion, so it may also stretch others.", "The lines are at their harmonic, transverse frequencies. Stability away from Γ wasn't calculated. Intensities are areas, averaged over directions and for a mole of the formula as it's written. A relative one has the largest as 100, and is null where symmetry forbids the line. Only the main shares of the kinetic energy are given.", "The values leave out spin–orbit coupling.", "The remaining notes are on the crystal's structure and ground state.", "The gap of a halide in r²SCAN+rVV10 is typically 25 to 35% too narrow, by our tests."], "caution": "The crystal's structure or ground state is in some doubt; see the notes after the results.", "structure": {"cell": {"a": 4.957, "b": 4.97, "c": 9.002, "alpha": 102.12, "beta": 91.42, "gamma": 97.22}, "sites": [["Ba", "1a", 0, 0, 0], ["Bi", "2i", 0.4047, 0.3083, 0.7122], ["F", "2i", 0.1116, 0.4605, 0.8519], ["F", "2i", 0.1667, 0.9466, 0.7056], ["F", "2i", 0.2351, 0.406, 0.5352], ["F", "2i", 0.2933, 0.8642, 0.3908], ["F", "2i", 0.3693, 0.3193, 0.2177], ["F", "2i", 0.4555, 0.7808, 0.0888]], "relaxed_in": "r²SCAN+rVV10", "starting_structure": "a guess, made by putting other elements into another crystal's structure, and relaxing or resizing it with learned potentials"}, "values": {"infrared_active_lines": 21, "strongest_line_cm-1": 538, "its_intensity_km_per_mol": 403, "total_intensity_km_per_mol": 2413, "highest_polar_longitudinal_frequency_cm-1": 617, "lines": [{"frequency_cm-1": 54, "symmetry": "Ag", "relative_intensity": null, "raman_active": true, "kinetic_energy": "Bi 66%, F 34%", "motion": "shifts BiF₆ groups"}, {"frequency_cm-1": 63, "symmetry": "Ag", "relative_intensity": null, "raman_active": true, "kinetic_energy": "Bi 72%, F 28%", "motion": "shifts BiF₆ groups"}, {"frequency_cm-1": 70, "symmetry": "Au", "relative_intensity": 10, "raman_active": false, "kinetic_energy": "Ba 63%, F 28%"}, {"frequency_cm-1": 78, "symmetry": "Ag", "relative_intensity": null, "raman_active": true, "kinetic_energy": "Bi 73%, F 27%", "motion": "shifts BiF₆ groups"}, {"frequency_cm-1": 84, "symmetry": "Au", "relative_intensity": 18, "raman_active": false, "kinetic_energy": "Ba 50%, F 46%"}, {"frequency_cm-1": 90, "symmetry": "Au", "relative_intensity": 7, "raman_active": false, "kinetic_energy": "F 55%, Ba 39%"}, {"frequency_cm-1": 106, "symmetry": "Au", "relative_intensity": 26, "raman_active": false, "kinetic_energy": "F 68%, Ba 31%"}, {"frequency_cm-1": 107, "symmetry": "Ag", "relative_intensity": null, "raman_active": true, "kinetic_energy": "F 98%", "motion": "turns BiF₆ groups"}, {"frequency_cm-1": 118, "symmetry": "Au", "relative_intensity": 6, "raman_active": false, "kinetic_energy": "F 86%", "motion": "turns BiF₆ groups"}, {"frequency_cm-1": 134, "symmetry": "Ag", "relative_intensity": null, "raman_active": true, "kinetic_energy": "F 98%", "motion": "turns BiF₆ groups"}, {"frequency_cm-1": 135, "symmetry": "Au", "relative_intensity": 3, "raman_active": false, "kinetic_energy": "F 59%, Ba 32%"}, {"frequency_cm-1": 146, "symmetry": "Ag", "relative_intensity": null, "raman_active": true, "kinetic_energy": "F 99%", "motion": "turns BiF₆ groups"}, {"frequency_cm-1": 154, "symmetry": "Au", "relative_intensity": 8, "raman_active": false, "kinetic_energy": "F 88%", "motion": "bends BiF₆ groups"}, {"frequency_cm-1": 156, "symmetry": "Ag", "relative_intensity": null, "raman_active": true, "kinetic_energy": "F 100%", "motion": "bends BiF₆ groups"}, {"frequency_cm-1": 166, "symmetry": "Au", "relative_intensity": 5, "raman_active": false, "kinetic_energy": "F 84%", "motion": "bends BiF₆ groups"}, {"frequency_cm-1": 172, "symmetry": "Ag", "relative_intensity": null, "raman_active": true, "kinetic_energy": "F 89%", "motion": "bends BiF₆ groups"}, {"frequency_cm-1": 179, "symmetry": "Au", "relative_intensity": 28, "raman_active": false, "kinetic_energy": "F 83%, Bi 15%", "motion": "bends BiF₆ groups"}, {"frequency_cm-1": 187, "symmetry": "Au", "relative_intensity": 46, "raman_active": false, "kinetic_energy": "F 80%, Bi 18%", "motion": "bends BiF₆ groups"}, {"frequency_cm-1": 187, "symmetry": "Ag", "relative_intensity": null, "raman_active": true, "kinetic_energy": "F 97%", "motion": "bends BiF₆ groups"}, {"frequency_cm-1": 197, "symmetry": "Ag", "relative_intensity": null, "raman_active": true, "kinetic_energy": "F 93%", "motion": "bends BiF₆ groups"}, {"frequency_cm-1": 199, "symmetry": "Au", "relative_intensity": 27, "raman_active": false, "kinetic_energy": "F 87%", "motion": "bends BiF₆ groups"}, {"frequency_cm-1": 206, "symmetry": "Au", "relative_intensity": 25, "raman_active": false, "kinetic_energy": "F 94%", "motion": "bends BiF₆ groups"}, {"frequency_cm-1": 215, "symmetry": "Ag", "relative_intensity": null, "raman_active": true, "kinetic_energy": "F 90%", "motion": "bends BiF₆ groups"}, {"frequency_cm-1": 234, "symmetry": "Ag", "relative_intensity": null, "raman_active": true, "kinetic_energy": "F 97%", "motion": "bends BiF₆ groups"}, {"frequency_cm-1": 240, "symmetry": "Au", "relative_intensity": 14, "raman_active": false, "kinetic_energy": "F 97%", "motion": "bends BiF₆ groups"}, {"frequency_cm-1": 257, "symmetry": "Au", "relative_intensity": 37, "raman_active": false, "kinetic_energy": "F 95%", "motion": "bends BiF₆ groups"}, {"frequency_cm-1": 265, "symmetry": "Ag", "relative_intensity": null, "raman_active": true, "kinetic_energy": "F 99%", "motion": "bends BiF₆ groups"}, {"frequency_cm-1": 267, "symmetry": "Au", "relative_intensity": 6, "raman_active": false, "kinetic_energy": "F 99%", "motion": "bends BiF₆ groups"}, {"frequency_cm-1": 270, "symmetry": "Ag", "relative_intensity": null, "raman_active": true, "kinetic_energy": "F 98%", "motion": "bends BiF₆ groups"}, {"frequency_cm-1": 278, "symmetry": "Ag", "relative_intensity": null, "raman_active": true, "kinetic_energy": "F 93%", "motion": "bends BiF₆ groups"}, {"frequency_cm-1": 452, "symmetry": "Au", "relative_intensity": 50, "raman_active": false, "kinetic_energy": "F 97%", "motion": "stretches Bi–F antisymmetrically"}, {"frequency_cm-1": 463, "symmetry": "Ag", "relative_intensity": null, "raman_active": true, "kinetic_energy": "F 97%", "motion": "stretches Bi–F antisymmetrically"}, {"frequency_cm-1": 474, "symmetry": "Au", "relative_intensity": 39, "raman_active": false, "kinetic_energy": "F 97%", "motion": "stretches Bi–F antisymmetrically"}, {"frequency_cm-1": 487, "symmetry": "Ag", "relative_intensity": null, "raman_active": true, "kinetic_energy": "F 98%", "motion": "stretches Bi–F antisymmetrically"}, {"frequency_cm-1": 534, "symmetry": "Au", "relative_intensity": 51, "raman_active": false, "kinetic_energy": "F 97%", "motion": "stretches Bi–F"}, {"frequency_cm-1": 538, "symmetry": "Au", "relative_intensity": 100, "raman_active": false, "kinetic_energy": "F 88%", "motion": "stretches Bi–F antisymmetrically"}, {"frequency_cm-1": 539, "symmetry": "Ag", "relative_intensity": null, "raman_active": true, "kinetic_energy": "F 89%", "motion": "stretches Bi–F antisymmetrically"}, {"frequency_cm-1": 550, "symmetry": "Ag", "relative_intensity": null, "raman_active": true, "kinetic_energy": "F 96%", "motion": "stretches Bi–F"}, {"frequency_cm-1": 584, "symmetry": "Au", "relative_intensity": 46, "raman_active": false, "kinetic_energy": "F 93%", "motion": "stretches Bi–F"}, {"frequency_cm-1": 584, "symmetry": "Ag", "relative_intensity": null, "raman_active": true, "kinetic_energy": "F 90%", "motion": "stretches Bi–F antisymmetrically"}, {"frequency_cm-1": 598, "symmetry": "Au", "relative_intensity": 45, "raman_active": false, "kinetic_energy": "F 92%", "motion": "stretches Bi–F antisymmetrically"}, {"frequency_cm-1": 608, "symmetry": "Ag", "relative_intensity": null, "raman_active": true, "kinetic_energy": "F 89%", "motion": "stretches Bi–F antisymmetrically"}]}, "ground_state": {"method": "r²SCAN+rVV10", "program": "dft", "energy_above_hull_meV_per_atom": 0, "magnetic_order": "none"}, "notes_on_the_results": {"notes": ["The Born charges, as means over directions and each element's atoms, are 2.81 for Ba, 4.10 for Bi and −0.92 for F. A line's dipole needn't follow from the mean Born charges, since their principal values run from −1.62 to −0.59 for F.", "The remaining notes are on the crystal's structure and ground state.", "Learned potentials relaxed some other structures of this formula and put them higher, and DFT didn't calculate them, so one may still be lower."]}, "run_times": {"this_property": ["r²SCAN+rVV10 finite-difference Γ-point phonons with their ground state (15 atoms, 48 k-points): 3.9 min on 16 vCPUs (Intel Xeon).", "r²SCAN DFPT permittivity and Born charges with their ground state (15 atoms, 48 k-points, further k-points of its own for the field's response): 15 s on 16 vCPUs (AMD EPYC).", "Together these used 66 vCPU-minutes."]}}